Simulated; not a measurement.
{"film": "amorphous In–Ga–Zn oxide (In:Ga:Zn = 3:1:1)", "defect": "one F in place of an O", "series": "F atoms in place of O in amorphous In–Ga–Zn oxide (In:Ga:Zn = 3:1:1), from site to site", "method": "Plane-wave PAW DFT in our DFT code, at the one k-point (¼, ¼, ¼) and at the film's own fixed lattice. r²SCAN found the structures, with the middle of a smooth cutoff at 330 eV in the searches and then at 540 eV. HSE06, DD-PBE0 and HISS are single points at those structures, at 510 eV. DD-PBE0 has 1/ε∞ = 0.26 of exact exchange, by the film's calculated ε∞, and HISS is a double range-separated hybrid. An even number of electrons was relaxed without spin, and then tested for a lower magnetic state in r²SCAN, but not in the hybrids. \"HSE06, relaxed\" is no single point, but has each structure converged again in HSE06. At each charge DFT relaxed starting structures about the site. Where a first round of those gave a form of the wanted sort, with an even number of electrons, a learned potential proposed more. The lowest form of that sort was taken, which needn't be the lowest in the cell. Where hops were searched, it then settled, step by step, into any lower minimum that it reaches with its charge kept, either over less than 0.2 eV or, if that minimum is no hop away, by a way no higher than its lowest hop. The film wasn't annealed about it. At +1 it's the ion F⁻ at the chosen O's site, or within 2.5 Å of it. At −1, r²SCAN searched for a form that traps two further electrons on metals, of which one lies within 4.2 Å of that site or of the ion. Where there is none, or the level (+1/−1) lies over the conduction edge, it's a shallow donor as far as this search shows, and any such trap is at most metastable. Its starts had the ion at or beside its site, so that form and level are for an ion that has had no time to diffuse away. Parting into a neutral vacancy and a distant ion is often lower, and is estimated apart, where both were calculated. That adds the vacancy's formation energy to that of the added ion that is its cell's lowest in r²SCAN, with no interaction or barrier. Charge 0 wasn't searched, since all three traps of one electron that we tested gave it to the band in a larger cell. A hop moves the defect by over 1.5 Å, or changes which anions are bonded to each other. It keeps its charge all the way, and in r²SCAN has a barrier back of at least 0.15 eV. Ways on which the charge leaves for a band weren't aimed at, and don't count. A move of under 2.5 Å counts only if the ion both loses a metal and gains one. Changing places with an O was hardly searched. A hop may only cross the void that it's in, and leaving that can take several times as much, so the lowest doesn't show how mobile it is. Its hops were aimed at places between the film's atoms. Most leave its own site vacant, though an O may move in. Those by way of a second vacancy, which may be far lower, weren't searched. A hop's barrier is r²SCAN's highest saddle over the start, with no zero-point energy or correction for images. Where it has several, those within 0.1 eV of that one were tested too, and some lower ones, as where its prefactor is large. Its rate adds the waiting time over any of them that lengthens the wait by a quarter or more in some method. An untested one may still be the slowest. A rate is along that one way, and counts no time in any minimum but the start. A hop's end may fall further. A single hop may be undone, so these aren't the activation energies of diffusion. Climbing-image nudged elastic bands (NEBs) ran towards the likeliest neighbouring minima. A saddle was sought at each hump, and any that converged was relaxed down both sides, until saddles, or NEBs with no hump, joined the two ends, or a few rounds had run. The lowest hops found are given, with each sort of end in turn. Rates are from harmonic transition-state theory with quantum modes and no thermal expansion, times Skodje and Truhlar's tunnelling factor for a parabolic barrier. A prefactor is one saddle's rate divided by exp(−barrier/kT), so it includes the zero-point energy, which the barrier leaves out. Every method's rate has r²SCAN's prefactor, in which any other mode within 15 cm⁻¹ of zero counts as 15. The modes are the whole cell's, at the lower cutoff. Structures and charges are r²SCAN's. A way that was still unjoined after a few rounds of NEBs was dropped, unless those put it under every joined hop, in which case more were run. In, Ga and Zn count as bonded to O, F or N within 2.65, 2.35 and 2.5 Å, and to Cl within 0.35 more. Two anions are bonded within 2.1 Å, or 2.3 with Cl. A metal's count of O leaves out an added O₂. Its bond to O is broken or made if it passes that length by 0.15 Å on both sides.", "film's_making": "The film is modelled by 8 cubic, periodic and stoichiometric cells of 168 atoms, with no surface and no hydrogen of their own. A learned potential cooled each from a melt, at 10 K/ps from 1,900 to 700 K, at no pressure. r²SCAN relaxed the cells to zero pressure, though a cube keeps a shear stress of about 1 GPa, and aged them: it put a vacancy (neutral, and +2) or a proton at each O, or a hydride beside each metal atom, relaxed, undid that and relaxed again, and kept any form that was over 0.04 eV lower with no O–O or metal–metal bond. A wider search can still find lower ones. A sputtered or ALD film isn't made so, and its structure may differ.", "known_errors": "At 14 sites of seven such defects in two compositions, r²SCAN's search was repeated with about twice the starts and paths. Two, of F and Cl in an O's place, found lower starts and hadn't ended. Of the others' 14 lowest barriers, eight stayed within 0.05 eV, and six fell, by 3 to 23%, so a lower hop is often missed. Converged again in cells four times as large, in r²SCAN at the lower cutoff, 13 barriers moved by 0.06 eV (root mean square; 4% of their mean), and one of them by about 20%. Another, which moves 26 atoms, didn't converge there. At the same structures, 94 r²SCAN barriers, none of them O₂'s, differed in VASP by 0.05 eV (root mean square; 4% of their mean), and the oxide ion's by 9%. Against the RPA at the same structures, 131 barriers of F, Cl, N₂ and the oxide ion differed by 8% in r²SCAN, 4% in HSE06, 5% in DD-PBE0 and 14% in HISS (root mean squares, over their mean of 1.3 eV). These defects' prefactors weren't tested, and nor was the harmonic approximation.", "lab_check": "We know of no measured barrier or rate that is surely this defect's, so these values are unchecked.", "cell": {"atoms": "In42 Ga14 Zn14 O98", "side_Å": 13.04, "film's_density_g/cm³": 6.27}, "site": "cell 6, site 84 (In4), an O that was chosen at random, apart from its cell's others", "charges": [{"charge": "+1", "start": {"it_is": "a fluoride ion", "its_anions": [{"atom": "F", "its_metals_(and_how_many_O_each_has)": "In at 2.17 Å (4 O), In at 2.31 Å (5 O), In at 2.51 Å (4 O)", "Bader_charge_e": -0.81}]}, "search": "36 relaxations at neighbouring places, 33 NEBs and 34 saddles, some of which may be the same", "hops": [{"hop": "F moves to another place", "its_move_Å": 2.02, "its_metals": {"kept": "In", "lost": "In2", "gained": "InZn"}, "from_its_site_at_the_start_and_the_end_Å": [0.2, 2.1], "an_O_ends_within_1_Å_of_where_it_was": false, "saddles_on_the_way": 4, "at_the_highest": "a rearrangement on the way", "film's_change": {"furthest_move": "Zn by 2.11 Å", "move_over_0.5_Å": "1 Zn, 1 F, 2 In and 3 O", "bonds_broken": "6 In–O, 3 Ga–O and 2 Zn–O", "bonds_made": "9 In–O and 2 Zn–O"}, "saddle": {"its_unstable_mode_moves_most": "O", "its_anions": [{"atom": "F", "its_metals_(and_how_many_O_each_has)": "In at 2.08 Å (4 O), Zn at 2.26 Å (4 O), In at 2.45 Å (5 O)", "Bader_charge_e": -0.79}], "moving_O's_metals": "In at 2.09 Å (6 O), In at 2.10 Å (6 O)", "atoms_within_3.5_Å_of_the_moving_O_xyz": "O 0.00 0.00 0.00; In -1.60 -1.26 -0.46; In 0.04 1.95 0.76; Ga -0.05 -0.92 2.21; In 0.08 0.87 -2.57; O -1.83 -1.41 1.71; O 0.15 -2.77 -0.79; O -1.76 -0.12 -2.35; O 0.27 2.62 -1.32; O 1.75 -1.01 2.15; O -2.21 1.82 0.75; O -0.42 0.81 2.91; O 2.21 2.04 0.88", "imaginary_wavenumber_cm⁻¹": 176}, "end": {"it_is": "a fluoride ion", "its_anions": [{"atom": "F", "its_metals_(and_how_many_O_each_has)": "In at 2.09 Å (4 O), Zn at 2.27 Å (4 O), In at 2.40 Å (5 O)", "Bader_charge_e": -0.79}]}, "end_over_the_start_eV": {"r²SCAN": 1.18, "HSE06": 1.08, "DD-PBE0": 1.06, "HISS": 0.94, "HSE06, relaxed": 1.07}, "barrier_eV": {"r²SCAN": 1.49, "HSE06": 1.41, "DD-PBE0": 1.4, "HISS": 1.32, "HSE06, relaxed": 1.41}, "barrier's_range_across_methods": {"eV": 0.17, "percent_of_their_mean": 12}, "zero-point_change_eV": 0.06, "rates": {"100 °C": {"prefactor_THz": 0.052, "log10_of_the_rate_per_second": {"r²SCAN": -9.4, "HSE06": -8.3, "DD-PBE0": -8.2, "HISS": -7.1, "HSE06, relaxed": -8.3}, "range_in_decades": 2.3}, "250 °C": {"prefactor_THz": 0.067, "log10_of_the_rate_per_second": {"r²SCAN": -3.5, "HSE06": -2.7, "DD-PBE0": -2.7, "HISS": -1.9, "HSE06, relaxed": -2.7}, "range_in_decades": 1.6}, "400 °C": {"prefactor_THz": 0.074, "log10_of_the_rate_per_second": {"r²SCAN": -0.3, "HSE06": 0.3, "DD-PBE0": 0.4, "HISS": 1.0, "HSE06, relaxed": 0.3}, "range_in_decades": 1.3}}}], "barriers_of_the_other_hops_that_were_found,_in_r²SCAN_at_the_lower_cutoff_eV": [2.04, 2.24, 2.28, 2.34, 2.41, 2.56, 2.75, 2.91, 3.42], "notes": ["While its hops were searched, it settled 0.24 eV under the first search's lowest form, in r²SCAN, and they start from there.", "r²SCAN's search also met a minimum 0.30 eV under the start, with the defect 3.0 Å away and 5 of the atoms moved by over 0.5 Å."]}], "note_on_the_runs": "A run of rough relaxations has up to four, with the time of all and the steps of the longest.", "run_times": ["rough r²SCAN relaxations of a search, in our DFT code, 10 runs (168 atoms): 501 to 1,387 s each on 4 vCPUs (AMD EPYC, Intel Xeon).", "rough r²SCAN bands, with their saddles and descents, in our DFT code, 33 runs (168 atoms): 278 to 6,348 s each on 4 vCPUs (AMD EPYC, Intel Xeon).", "r²SCAN saddle search and single point, in our DFT code (168 atoms): 315 s on 8 vCPUs (AMD EPYC).", "single points in HSE06, DD-PBE0, HISS, with the search for lower states, in our DFT code, 2 runs (168 atoms): 41 to 43 s each on one H100.", "HSE06 saddle search and single point, in our DFT code (168 atoms): 31 s on one H100.", "r²SCAN relaxation and single point, in our DFT code (168 atoms): 188 s on 8 vCPUs (AMD EPYC).", "HSE06 relaxation and single point, in our DFT code (168 atoms): 24 s on one H100.", "the whole cell's rough r²SCAN force constants, by finite differences, in our DFT code, 2 runs (168 atoms): 207 to 210 s each on one H100."]}